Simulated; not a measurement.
{"material": "P6₃/mmc Hf(0001) on P4/nmm ThOTe(001)", "family": "metals on semiconductors and insulators", "design": {"substrate": "ThOTe", "film": "Hf", "fit": 1}, "method": "One abrupt interface between two stoichiometric slabs in vacuum, at 0 K, with the film strained to the substrate. Indices are on the axes of each space group's standard setting. Each crystal was relaxed beforehand in r²SCAN+rVV10 in VASP. The learned potential PET-MAD ranked its faces and endings, and with D3 chose the arrangement, and but for magnetic metals and some other magnets set the film's thinning and inner displacements and each slab's far face, which DFT holds as they are. r²SCAN+rVV10 in our DFT code (PAW, 480 eV, dipole correction) relaxed up to 6 Å on each side of the interface, and the same atoms of each slab alone, for up to three pairs of endings. The values are those of the pair with the highest work of separation less the cost of its two cuts, which is the potential's less what the bare slabs gain in DFT. Band edges are those of the unstrained bulk crystals in HSE06, plus any spin–orbit shift from r²SCAN in VASP, lined up by the atoms' potentials in each slab's middle, and followed to the interface along any field there.", "check_against_measurements": {"summary": "The barriers were compared with published measurements on 249 pairs, whatever face was measured and with a pair's two barriers related by its measured gap, and were 0.45 eV off for electrons and 0.53 for holes (root mean square), with the largest misses on wide gaps. Their differences between two substrates under one metal beat predicting none, though for electrons only narrowly without the gaps of over 5 eV, but those between two metals on one substrate didn't: they were 0.44 eV off against 0.38, though 70% of those measured at 0.2 eV or more had the right sign. The works were compared with those of 62 pairs, mostly from liquid drops on ceramics or glass and then raised by 28% (the median by which the solid metals' calculated surface energies exceed their liquids' measured surface tensions), and were 0.76 J/m² too high on average, most of all on nitrides, SiC and diamond, and their differences were worse than predicting none (1.04 against 0.54 J/m²). The dipole is unchecked. Where two metals' barriers were calculated to differ by 0.65 eV or more, the measured difference was typically a third of that, so a ranking of metals is the calculation's, and may not hold in real contacts. The 25 electron barriers that were calculated at 0.6 eV or less, with 1.5 eV or more for holes, were 0.5 eV too low on average. About a fifth of the library was added after this comparison: most of its magnets, ordered alloys and semimetals, every crystal of over 24 atoms, and those with Pr, Nd or a noble gas. Eleven electron barriers with those metals, seven of them Cr's, were then 0.77 eV off, or 0.43 without Cr on BN, which was 2.2 eV too low. Three more were stopped unfinished.", "properties": {"electron barrier": {"bar": "missed, with an error in a change of substrate of 0.63 eV, against a bar of 0.40 and 1.31 for predicting no change", "least_change_taken_as_resolved": "0.65 eV"}, "hole barrier": {"bar": "missed, with an error in a change of substrate of 0.80 eV, against a bar of 0.40 and 1.71 for predicting no change", "least_change_taken_as_resolved": "0.8 eV"}}, "failed": {"a barrier's change between two metals on one substrate": "an error of 0.44 eV, against a bar of 0.40 and 0.38 for predicting no change", "work of separation": "an error in a change of 1.04 J/m², against a bar of 0.45 and 0.54 for predicting no change"}}, "known_limit": "Against measurements of liquid metals on crystals with a gap, this method's works of separation did worse than predicting no change. They are those of ideal, clean faces, and can be many times the measured ones, above all on diamond, SiC and nitrides.", "warnings": ["Nothing tests how far the two crystals would react in time, or whether this interface could be grown. Other faces, endings or oxygen contents can give very different values."], "caution": "Some of these results are doubtful; see the notes after them.", "substrate": {"formula": "ThOTe", "space_group": "P4/nmm", "lattice_lengths_A": [4.131, 4.131, 7.666], "face": "(001)", "cells_in_the_ending": 1, "outer_planes_before_relaxing": "Te, Th at 1.5 Å, O₂ at 2.8 Å", "on_the_relaxed_bare_face": "each element's outermost atom lies at a depth of 0.0 Å for Te, 1.6 Å for Th and 2.9 Å for O", "hse06_gap_eV": 0.54, "r2scan_rvv10_gap_without_spin_orbit_coupling_eV": 0.61, "spin_orbit_coupling_included": true, "bare_ionisation_energy_eV": 5.44, "bare_electron_affinity_eV": 4.9}, "film": {"formula": "Hf", "space_group": "P6_3/mmc", "lattice_lengths_A": [3.183, 3.183, 5.022], "face": "(0001)", "cells_in_the_ending": 1, "outer_planes_before_relaxing": "Hf, Hf at 2.5 Å", "note": "The lattice lengths are the unstrained crystal's, and the bare levels the strained film's.", "bare_work_function_eV": 4.65}, "fit": "12 cells of Hf(0001) on 6 of ThOTe(001), with [11-20] along [120], in 102.4 Å² and 168 atoms; the film is strained by +2.1% and −4.7% in the plane and +0.3% along its normal", "values": {"electron_barrier_eV": -0.26, "hole_barrier_eV": 0.81, "work_of_separation_J_per_m2": 1.54, "shortest_distance_across_A": 2.78, "interface_dipole_eV": 0.02}, "standard_errors": {"electron_barrier_eV": 0.26, "hole_barrier_eV": 0.26, "interface_dipole_eV": 0.26}, "definitions": {"electron_barrier_eV": "The substrate's conduction edge less the Fermi level.", "hole_barrier_eV": "The Fermi level less the substrate's valence edge.", "work_of_separation_J_per_m2": "The energy to part the interface into two relaxed slabs, with the film still strained.", "shortest_distance_across_A": "The shortest distance between an atom of the substrate and one of the film.", "interface_dipole_eV": "How far joining raises the film's levels against the substrate's, from where a common vacuum level puts them.", "standard_errors": "Rough allowances for tied endings, a field in a slab, charge in r²SCAN's bands or a semimetal's gap on the k-mesh. They aren't statistical, and leave out the method's own error."}, "search": ["the learned potential PET-MAD, with D3's dispersion, relaxed 32 placings, and has a work of separation of 1.72 J/m² for this one", "ThOTe ends, before relaxing and in one cell of its face, in Te, Th at 1.5 Å, O₂ at 2.8 Å", "Hf ends, before relaxing and in one cell of its face, in Hf, Hf at 2.5 Å"], "other_endings": [], "bonding": "shortest distance across 2.78 Å (Hf–Te, the film's atom first); contacts within 1.17 times their covalent radii and 0.7 Å of both atoms' shortest: Hf–Te 18.6 per nm² at 2.78–3.48 Å, Hf–Th 1.0 per nm² at 3.90 Å", "structure": {"cell_A": [[4.131, 8.261, 0.0], [-8.261, 8.261, 0.0], [0.0, 0.0, 48.0]], "symbols": "Te Th O O Th Te Te Th O O Th Te Te Th O O Th Te Te Th O O Th Te Te Th O O Th Te Te Th O O Th Te Te Th O O Th Te Te Th O O Th Te Te Th O O Th Te Te Th O O Th Te Te Th O O Th Te Te Th O O Th Te Te Th O O Th Te Te Th O O Th Te Te Th O O Th Te Te Th O O Th Te Te Th O O Th Te Te Th O O Th Te Hf Hf Hf Hf Hf Hf Hf Hf Hf Hf Hf Hf Hf Hf Hf Hf Hf Hf Hf Hf Hf Hf Hf Hf Hf Hf Hf Hf Hf Hf Hf Hf Hf Hf Hf Hf Hf Hf Hf Hf Hf Hf Hf Hf Hf Hf Hf Hf Hf Hf Hf Hf Hf Hf Hf Hf Hf Hf Hf Hf", "substrate_atoms": 108, "positions_from_the_learned_potential_A": [[-2.07, 4.13, 7.4], [-4.13, 6.2, 8.96], [-0.0, 12.39, 10.2], [-2.07, 6.2, 10.2], [-2.07, 4.13, 11.47], [-4.13, 6.2, 12.93], [-2.07, 4.13, 15.06], [-4.13, 6.2, 16.55], [-4.13, 4.13, 17.83], [-2.07, 6.2, 17.83], [-2.07, 4.13, 19.11], [-4.13, 6.2, 20.6], [-2.07, 4.13, 22.73], [-4.14, 6.18, 24.09], [0.01, 12.36, 25.52], [-2.08, 6.16, 25.48], [-2.07, 4.13, 26.68], [-4.19, 6.21, 28.18], [-2.07, 8.26, 7.4], [-4.13, 10.33, 8.96], [-4.13, 8.26, 10.2], [-2.07, 10.33, 10.2], [-2.07, 8.26, 11.47], [-4.13, 10.33, 12.93], [-2.07, 8.26, 15.06], [-4.13, 10.33, 16.55], [-4.13, 8.26, 17.83], [-2.07, 10.33, 17.83], [-2.07, 8.26, 19.11], [-4.13, 10.33, 20.6], [-2.07, 8.26, 22.73], [-4.15, 10.34, 24.09], [-4.15, 8.26, 25.41], [-2.07, 10.33, 25.47], [-2.11, 8.26, 26.55], [-4.2, 10.29, 28.16], [-2.07, 12.39, 7.4], [-4.13, 14.46, 8.96], [-4.13, 12.39, 10.2], [-2.07, 14.46, 10.2], [-2.07, 12.39, 11.47], [-4.13, 14.46, 12.93], [-2.07, 12.39, 15.06], [-4.13, 14.46, 16.55], [-4.13, 12.39, 17.83], [-6.2, 6.2, 17.83], [-2.07, 12.39, 19.11], [-4.13, 14.46, 20.6], [-2.07, 12.39, 22.73], [-4.12, 14.45, 24.09], [-4.13, 12.4, 25.5], [-2.06, 14.43, 25.46], [-2.06, 12.37, 26.63], [-4.04, 14.52, 28.2], [-6.2, 8.26, 7.4], [-0.0, 2.06, 8.96], [-4.13, 16.52, 10.2], [-6.2, 10.33, 10.2], [-6.2, 8.26, 11.47], [-0.0, 2.07, 12.93], [-6.2, 8.26, 15.06], [-0.0, 2.07, 16.55], [0.0, 0.0, 17.83], [-6.2, 10.33, 17.83], [-6.2, 8.26, 19.11], [-0.0, 2.07, 20.6], [-6.2, 8.26, 22.73], [0.0, 2.08, 24.1], [-8.24, 8.26, 25.41], [-6.2, 10.36, 25.46], [-6.19, 8.26, 26.58], [0.07, 2.02, 28.17], [2.06, 4.13, 7.4], [-0.0, 6.2, 8.96], [-0.0, 4.13, 10.2], [2.06, 6.2, 10.2], [2.06, 4.13, 11.47], [0.0, 6.2, 12.93], [2.07, 4.13, 15.06], [0.0, 6.2, 16.55], [-0.0, 4.13, 17.83], [2.07, 6.2, 17.83], [2.07, 4.13, 19.11], [0.0, 6.2, 20.6], [2.07, 4.13, 22.73], [-0.01, 6.19, 24.1], [-0.01, 4.16, 25.53], [2.06, 6.18, 25.48], [2.06, 4.16, 26.65], [-0.12, 6.43, 28.28], [2.06, 8.26, 7.4], [-0.0, 10.33, 8.96], [-0.0, 8.26, 10.2], [2.06, 10.33, 10.2], [2.06, 8.26, 11.47], [0.0, 10.33, 12.93], [2.07, 8.26, 15.06], [0.0, 10.33, 16.55], [-0.0, 8.26, 17.83], [2.07, 10.33, 17.83], [2.07, 8.26, 19.11], [0.0, 10.33, 20.6], [2.07, 8.26, 22.73], [0.0, 10.33, 24.1], [-0.0, 8.25, 25.43], [-2.05, 2.09, 25.48], [2.1, 8.26, 26.54], [0.07, 10.09, 28.23], [1.61, 8.26, 40.6], [1.41, 10.07, 38.17], [1.61, 8.26, 35.6], [1.38, 9.99, 33.02], [1.56, 8.16, 30.47], [-0.12, 11.02, 40.6], [-4.44, 4.56, 38.17], [-0.11, 11.01, 35.6], [-4.45, 4.69, 33.08], [-0.17, 11.3, 30.72], [-1.84, 13.77, 40.6], [-6.16, 7.31, 38.17], [-1.83, 13.77, 35.6], [-6.18, 7.38, 32.98], [-1.88, 13.87, 30.47], [-7.69, 8.26, 40.6], [0.38, 1.8, 38.17], [-7.68, 8.26, 35.6], [0.35, 1.81, 33.0], [-7.76, 8.27, 30.47], [0.23, 5.51, 40.6], [0.04, 7.31, 38.17], [0.24, 5.5, 35.6], [0.02, 7.25, 32.97], [0.37, 5.2, 30.75], [-1.49, 8.26, 40.6], [-1.69, 10.07, 38.17], [-1.48, 8.26, 35.6], [-1.66, 10.07, 33.11], [-1.41, 8.42, 30.53], [-3.21, 11.02, 40.6], [-3.41, 12.82, 38.17], [-3.2, 11.01, 35.6], [-3.33, 12.85, 33.11], [-3.13, 11.11, 30.69], [-4.93, 13.77, 40.6], [3.13, 7.31, 38.17], [-4.93, 13.77, 35.6], [3.1, 7.3, 33.0], [-4.99, 13.6, 30.73], [-1.15, 2.75, 40.6], [-1.34, 4.56, 38.17], [-1.14, 2.75, 35.6], [-1.4, 4.52, 33.12], [-1.26, 2.78, 30.63], [-2.87, 5.51, 40.6], [-3.06, 7.31, 38.17], [-2.86, 5.5, 35.6], [-3.05, 7.37, 33.01], [-2.68, 5.58, 30.57], [-4.59, 8.26, 40.6], [-4.78, 10.07, 38.17], [-4.58, 8.26, 35.6], [-4.78, 10.08, 33.02], [-4.5, 8.28, 30.45], [-6.31, 11.02, 40.6], [1.76, 4.56, 38.17], [-6.3, 11.01, 35.6], [1.78, 4.46, 33.18], [-6.27, 10.89, 30.4]], "relaxed_positions_A": [[-2.07, 4.13, 7.4], [-4.13, 6.2, 8.96], [0.0, 12.39, 10.2], [-2.07, 6.2, 10.2], [-2.07, 4.13, 11.47], [-4.13, 6.2, 12.93], [-2.07, 4.13, 15.06], [-4.13, 6.2, 16.55], [-4.13, 4.13, 17.83], [-2.07, 6.2, 17.83], [-2.07, 4.13, 19.11], [-4.13, 6.2, 20.6], [-2.07, 4.13, 22.73], [-4.13, 6.18, 24.16], [0.01, 12.35, 25.53], [-2.09, 6.18, 25.5], [-2.07, 4.12, 26.78], [-4.19, 6.19, 28.25], [-2.07, 8.26, 7.4], [-4.13, 10.33, 8.96], [-4.13, 8.26, 10.2], [-2.07, 10.33, 10.2], [-2.07, 8.26, 11.47], [-4.13, 10.33, 12.93], [-2.07, 8.26, 15.06], [-4.13, 10.33, 16.55], [-4.13, 8.26, 17.83], [-2.07, 10.33, 17.83], [-2.07, 8.26, 19.11], [-4.13, 10.33, 20.6], [-2.07, 8.26, 22.73], [-4.15, 10.34, 24.15], [-4.15, 8.26, 25.46], [-2.08, 10.32, 25.49], [-2.14, 8.27, 26.73], [-4.24, 10.32, 28.21], [-2.07, 12.39, 7.4], [-4.13, 14.46, 8.96], [-4.13, 12.39, 10.2], [-2.07, 14.46, 10.2], [-2.07, 12.39, 11.47], [-4.13, 14.46, 12.93], [-2.07, 12.39, 15.06], [-4.13, 14.46, 16.55], [-4.13, 12.39, 17.83], [-6.2, 6.2, 17.83], [-2.07, 12.39, 19.11], [-4.13, 14.46, 20.6], [-2.07, 12.39, 22.73], [-4.11, 14.45, 24.15], [-4.13, 12.41, 25.5], [-2.05, 14.43, 25.46], [-2.06, 12.35, 26.74], [-4.0, 14.49, 28.26], [-6.2, 8.26, 7.4], [-0.0, 2.06, 8.96], [-4.13, 16.52, 10.2], [-6.2, 10.33, 10.2], [-6.2, 8.26, 11.47], [0.0, 2.07, 12.93], [-6.2, 8.26, 15.06], [0.0, 2.07, 16.55], [0.0, 0.0, 17.83], [-6.2, 10.33, 17.83], [-6.2, 8.26, 19.11], [0.0, 2.07, 20.6], [-6.2, 8.26, 22.73], [0.01, 2.08, 24.16], [-8.25, 8.25, 25.47], [-6.21, 10.37, 25.46], [-6.19, 8.26, 26.72], [0.1, 2.04, 28.22], [2.06, 4.13, 7.4], [-0.0, 6.2, 8.96], [0.0, 4.13, 10.2], [2.06, 6.2, 10.2], [2.06, 4.13, 11.47], [0.0, 6.2, 12.93], [2.07, 4.13, 15.06], [0.0, 6.2, 16.55], [0.0, 4.13, 17.83], [2.07, 6.2, 17.83], [2.07, 4.13, 19.11], [0.0, 6.2, 20.6], [2.07, 4.13, 22.73], [-0.02, 6.21, 24.18], [-0.02, 4.18, 25.53], [2.06, 6.2, 25.52], [2.06, 4.17, 26.76], [-0.16, 6.39, 28.36], [2.06, 8.26, 7.4], [-0.0, 10.33, 8.96], [0.0, 8.26, 10.2], [2.06, 10.33, 10.2], [2.06, 8.26, 11.47], [0.0, 10.33, 12.93], [2.07, 8.26, 15.06], [0.0, 10.33, 16.55], [0.0, 8.26, 17.83], [2.07, 10.33, 17.83], [2.07, 8.26, 19.11], [0.0, 10.33, 20.6], [2.07, 8.26, 22.73], [0.01, 10.31, 24.17], [-0.0, 8.26, 25.49], [-2.04, 2.07, 25.5], [2.12, 8.26, 26.72], [0.04, 10.14, 28.28], [1.65, 8.26, 40.61], [1.46, 10.07, 38.18], [1.66, 8.26, 35.62], [1.43, 9.96, 33.05], [1.59, 8.17, 30.57], [-0.07, 11.02, 40.61], [-4.39, 4.56, 38.18], [-0.06, 11.01, 35.62], [-4.43, 4.72, 33.11], [-0.1, 11.29, 30.8], [-1.79, 13.77, 40.61], [-6.11, 7.31, 38.18], [-1.78, 13.77, 35.62], [-6.17, 7.4, 32.96], [-1.85, 13.86, 30.53], [-7.64, 8.26, 40.61], [0.43, 1.8, 38.18], [-7.63, 8.26, 35.62], [0.38, 1.77, 33.02], [-7.78, 8.25, 30.47], [0.28, 5.51, 40.61], [0.08, 7.31, 38.18], [0.29, 5.5, 35.62], [0.04, 7.26, 33.05], [0.43, 5.25, 30.84], [-1.44, 8.26, 40.61], [-1.64, 10.07, 38.18], [-1.43, 8.26, 35.62], [-1.63, 10.07, 33.14], [-1.4, 8.38, 30.63], [-3.16, 11.02, 40.61], [-3.36, 12.82, 38.18], [-3.16, 11.01, 35.62], [-3.29, 12.84, 33.13], [-3.08, 11.08, 30.71], [-4.89, 13.77, 40.61], [3.18, 7.31, 38.18], [-4.88, 13.77, 35.62], [3.13, 7.27, 33.05], [-4.96, 13.58, 30.79], [-1.1, 2.75, 40.61], [-1.29, 4.56, 38.18], [-1.09, 2.75, 35.62], [-1.38, 4.5, 33.15], [-1.21, 2.78, 30.66], [-2.82, 5.51, 40.61], [-3.01, 7.31, 38.18], [-2.81, 5.5, 35.62], [-3.04, 7.38, 33.03], [-2.66, 5.57, 30.63], [-4.54, 8.26, 40.61], [-4.74, 10.07, 38.18], [-4.53, 8.26, 35.62], [-4.74, 10.07, 33.04], [-4.45, 8.28, 30.45], [-6.26, 11.02, 40.61], [1.81, 4.56, 38.18], [-6.25, 11.01, 35.62], [1.84, 4.4, 33.19], [-6.24, 10.85, 30.5]], "largest_force_eV_per_A": 0.058}, "notes_on_the_results": {"warnings": ["The Fermi level has reached r²SCAN's own conduction band, whose carriers hold it back, so the barriers are less sure. The edges are read just behind the relaxed atoms.", "A negative barrier's size isn't reliable, since the edges were corrected after the charge had settled, and the k-mesh misses the band's extremum. It means that there is little or no barrier, and that the other is about the gap."]}, "run_times": ["structure search with the learned potential PET-MAD and D3 (168 atoms): 177 s on 16 vCPUs (AMD EPYC).", "r²SCAN+rVV10 potentials and edges of a bulk crystal in our DFT code (6 atoms): 5 s on 16 vCPUs (AMD EPYC).", "HSE06 band edges of a bulk crystal in our DFT code (6 atoms): 14 s on 16 vCPUs (AMD EPYC).", "r²SCAN+rVV10 relaxation of a slab in our DFT code, 3 runs (60 to 168 atoms): 372 to 4,091 s each on 16 vCPUs (Intel Xeon).", "r²SCAN+rVV10 single point of a slab in our DFT code (168 atoms): 639 s on 60 vCPUs (Intel Xeon).", "r²SCAN+rVV10 single point of a slab in our DFT code, 2 runs (60 to 108 atoms): 127 to 431 s each on 16 vCPUs (AMD EPYC, Intel Xeon)."]}